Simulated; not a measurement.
{"material": "amorphous As₂₁Ge₇Se₇₂", "family": "chalcogenide glasses", "design": {"Ge": 7, "As": 21, "Sb": 0, "Si": 0, "Ga": 0, "chalcogens": {"Se": 100}}, "nominal_atomic_percent": {"As": 21, "Ge": 7, "Se": 72.0}, "method": "One small cell of this glass, which a learned potential quenched from the melt. r²SCAN-D3 in the DFT code relaxed the atoms without spin, in a cell whose volume the potential had set, and HSE06 was run on the result. A gap lies between a cell's highest filled and lowest empty levels at Γ. The gap without tail states leaves about four orbitals per hundred atoms out of each band. The formation energy is from the elements' crystals, with no correction. The quench is many orders of magnitude faster than any real melt's, and the glass has no hydrogen or pores, so a deposited film may be denser or lighter. This composition may crystallise or unmix when it is really melted. In tests r²SCAN-D3 lowered the potential's resting cells by 20 to 75 meV/atom, so the potential's structures are approximate.", "check_against_measurements": "None of these values has been checked against measurements.", "atoms_in_the_cell": {"As": 18, "Ge": 5, "Se": 59}, "shows_crystalline_order": false, "formation_energy_ev_per_atom": -0.019, "r2scan_gap_ev": 0.695, "r2scan_gap_without_tail_states_ev": 1.59, "hse06_gap_ev": 1.1, "hse06_gap_without_tail_states_ev": 2.123, "relaxation": {"converged": true, "steps": 33, "energy_change_ev": -2.892, "largest_force_left_ev_per_angstrom": 0.051}, "structure_from_the_learned_potential": {"cubic_cell_side_angstrom": 13.666, "positions_angstrom": {"As": [[4.019, 0.777, 4.717], [11.219, 2.851, 2.152], [1.021, 7.28, 10.534], [10.828, 1.103, 5.403], [5.871, 6.561, 3.987], [4.273, 4.207, 11.15], [2.809, 9.339, 12.982], [6.828, 4.07, 7.569], [8.041, 7.53, 0.932], [9.458, 8.912, 5.888], [2.266, 8.875, 7.514], [10.7, 12.263, 2.519], [12.031, 5.168, 11.449], [11.317, 13.07, 9.582], [4.629, 13.543, 8.036], [5.291, 9.167, 5.974], [2.594, 6.148, 0.93], [11.618, 2.577, 9.388]], "Ge": [[13.046, 8.672, 6.289], [6.776, 2.316, 10.522], [0.645, 2.825, 1.371], [11.693, 11.502, 4.661], [3.493, 12.622, 0.509]], "Se": [[10.069, 8.688, 1.616], [8.928, 10.619, 2.377], [5.579, 12.588, 4.464], [12.772, 1.063, 1.691], [12.73, 4.58, 1.271], [4.468, 3.44, 7.46], [0.051, 13.232, 9.218], [13.355, 8.449, 12.184], [2.723, 0.025, 6.581], [1.973, 2.25, 13.134], [11.092, 7.519, 6.955], [7.651, 1.935, 8.35], [3.038, 9.894, 5.456], [11.831, 4.952, 9.05], [11.379, 13.332, 11.996], [3.67, 11.625, 9.198], [5.042, 6.246, 0.667], [8.084, 5.915, 4.79], [9.042, 5.479, 0.124], [2.573, 11.642, 2.486], [11.639, 2.789, 11.79], [12.869, 13.444, 5.34], [0.841, 10.53, 12.25], [0.78, 5.118, 11.568], [4.666, 10.885, 13.056], [6.915, 13.006, 1.178], [5.041, 0.702, 1.078], [1.067, 7.038, 6.474], [6.304, 12.356, 6.687], [2.387, 8.464, 1.559], [5.576, 3.978, 0.903], [2.4, 5.566, 3.255], [7.611, 8.618, 12.433], [7.882, 4.002, 1.543], [7.23, 12.888, 12.314], [2.164, 0.181, 3.262], [5.682, 10.561, 9.772], [4.86, 6.792, 6.159], [1.693, 13.556, 12.882], [3.562, 5.018, 8.94], [8.215, 1.347, 12.139], [6.159, 8.945, 3.72], [10.204, 11.147, 6.449], [10.758, 11.076, 12.22], [6.628, 4.661, 10.859], [0.256, 10.234, 7.848], [3.298, 7.629, 11.276], [4.507, 1.784, 10.876], [2.118, 3.208, 3.225], [11.698, 3.178, 4.504], [7.423, 3.698, 5.243], [9.239, 7.623, 11.085], [7.227, 12.297, 9.748], [11.048, 10.683, 9.919], [0.283, 1.894, 9.12], [12.982, 9.606, 4.098], [8.069, 7.164, 9.052], [8.0, 9.161, 7.848], [9.387, 0.305, 3.587]]}}, "structure_relaxed_by_dft": {"cubic_cell_side_angstrom": 13.666, "positions_angstrom": {"As": [[4.0, 0.426, 4.623], [11.273, 2.646, 2.078], [0.797, 7.259, 10.483], [10.789, 1.019, 5.346], [5.783, 6.547, 4.484], [4.146, 4.075, 10.98], [2.351, 9.328, 13.023], [6.935, 4.408, 7.594], [8.056, 7.565, 0.94], [9.502, 8.996, 6.025], [2.36, 8.888, 7.453], [10.79, 12.028, 2.357], [11.967, 4.957, 11.782], [11.459, 12.871, 9.646], [5.382, 13.645, 7.887], [5.325, 9.649, 5.822], [2.569, 5.948, 1.067], [10.787, 2.347, 10.076]], "Ge": [[13.04, 8.625, 6.386], [6.966, 2.585, 10.583], [0.747, 2.599, 1.47], [11.851, 11.474, 4.533], [3.44, 12.523, 0.342]], "Se": [[10.079, 8.536, 1.831], [9.002, 10.432, 2.742], [5.531, 12.243, 4.287], [12.834, 0.848, 1.631], [12.871, 4.402, 1.37], [4.706, 3.502, 7.267], [13.577, 0.325, 9.481], [13.014, 8.081, 12.244], [3.136, 13.572, 6.773], [2.077, 2.091, 13.174], [11.098, 7.604, 7.206], [8.001, 2.381, 8.429], [2.951, 9.845, 5.357], [10.399, 4.701, 9.906], [11.231, 12.858, 12.009], [4.609, 11.52, 8.704], [4.949, 6.136, 0.983], [8.158, 6.132, 4.851], [9.046, 5.487, 0.24], [2.849, 11.406, 2.356], [11.976, 2.618, 12.182], [12.867, 13.482, 5.338], [0.065, 10.198, 11.548], [0.515, 4.908, 10.802], [4.348, 10.686, 12.748], [6.862, 13.151, 1.077], [4.839, 0.672, 0.971], [1.032, 6.987, 6.712], [6.879, 13.195, 5.969], [2.411, 8.266, 1.577], [5.711, 3.873, 0.719], [2.077, 5.405, 3.4], [7.506, 8.668, 12.526], [7.742, 4.19, 1.746], [7.517, 13.305, 12.485], [1.991, 13.279, 3.451], [6.517, 11.179, 10.148], [5.152, 7.31, 6.714], [1.546, 13.503, 12.89], [3.348, 4.66, 8.761], [8.373, 1.85, 12.34], [6.007, 8.792, 3.64], [10.425, 11.197, 6.392], [10.127, 10.732, 11.526], [6.424, 4.894, 10.82], [0.372, 10.37, 7.676], [3.012, 7.548, 11.597], [4.761, 1.749, 10.732], [2.385, 3.1, 3.177], [11.61, 3.101, 4.429], [7.739, 3.877, 5.372], [9.145, 7.932, 10.978], [7.772, 12.993, 9.401], [11.881, 10.337, 9.879], [12.633, 2.196, 8.444], [13.05, 9.457, 4.141], [7.792, 7.629, 9.043], [8.075, 9.645, 7.914], [9.594, 0.202, 3.3]]}}, "run_times": ["a learned potential's quench at 0.5 K/ps in LAMMPS, 4 melts to a run, 4 runs (400 atoms): 6,294 to 6,357 s each on 4 vCPUs (AMD EPYC).", "a learned potential's quench of 6 small cells in LAMMPS (79 atoms): 157 s on 4 vCPUs (Intel Xeon).", "r²SCAN-D3 relaxation, 6 runs (78 to 82 atoms): 157 to 666 s each on 16 vCPUs (AMD EPYC, Intel Xeon).", "r²SCAN-D3 single point, 6 runs (78 to 82 atoms): 8 to 12 s each on 16 vCPUs (AMD EPYC).", "HSE06 single point, 6 runs (78 to 82 atoms): 26 to 40 s each on 16 vCPUs (AMD EPYC)."]}